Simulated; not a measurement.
{"formula": "VNiRh2", "space_group": "R-3m", "property": "magnetocrystalline anisotropy and orbital moments", "method": {"name": "r²SCAN with spin–orbit coupling, in the projected form, by second variation, summed by tetrahedra, without the spins' canting", "program": "dft", "known_error": "On 20 ferromagnetic metals in our tests, given their measured structures and orders, it had the measured easy direction for 16 and the anisotropy constant within a factor of two for 10, but another order can reverse its sign. r²SCAN has no unique form for spins that can tilt. On 60 random magnets with small cells, in the DFT code but with smearing, older PAW data and coarser k-meshes, the spin–orbit part in its multicollinear form, which we trust less, differed from the projected form's by a median of 21%, and had the other sign for 6."}, "notes": ["The anisotropy is for 0 K, and includes the dipolar energy. We haven't tested the orbital moments against measurements."], "caution": "The crystal's structure or ground state is in some doubt; see the notes after the results.", "structure": {"cell": {"a": 5.304, "c": 18.864}, "sites": [["V", "3a", 0, 0, 0], ["V", "6c", 0, 0, 0.2176], ["Ni", "9e", 0.5, 0, 0], ["Rh", "18h", 0.1657, 0.8343, 0.5586]], "relaxed_in": "r²SCAN", "starting_structure": "a guess, made by putting other elements into another crystal's structure, and relaxing or resizing it with learned potentials"}, "values": {"anisotropy_constant_MJ_per_m3": -0.065, "anisotropy_energy_meV_per_magnetic_atom": -0.012, "easy_plane_at_right_angles_to": "c", "direction_is_clear_of_the_k_point_error": true, "spin_magnetisation_T": 0.12, "orbital_moments_μB": {"spins along c": {"V1": -0.011, "V2": -0.004, "Ni": 0.033, "Rh": 0.009}, "spins along a": {"V1": -0.002, "V2": -0.005, "Ni": 0.032, "Rh": 0.009}}}, "ground_state": {"method": "r²SCAN", "program": "dft", "energy_above_hull_meV_per_atom": 20, "magnetic_order": "ferrimagnetic", "kind_of_order_is_decided_in_this_method": false}, "notes_on_the_results": {"notes": ["In the calculated order, spins are opposed in all of the Ni–V2 pairs at 2.67 Å and in none of the V2–V2 pairs at 3.62 Å. An element's sites are numbered as they come in the structure. The real crystal's pattern can be another.", "Spin–orbit coupling is added to the collinear state by second variation. In r²SCAN the spin moments within atomic spheres are V1 −0.11, V2 −0.29, Ni 0.54, Rh 0.16 μB. The magnetic atoms are taken to be those of V2 and Ni.", "The spins lie in the plane at right angles to c. Along c they cost 0.0124 meV per magnetic atom more, so K = −0.065 MJ/m³, to within about 0.010 from the k-points and how they are summed.", "In meV per magnetic atom, the energy along a less that along c is made of −0.0099 from spin–orbit coupling in second variation with smearing, −0.0015 from removing the smearing and −0.0010 from the dipolar fields between the atoms (without a sample's shape). Half the change in each element's spin–orbit energy is V +0.0009, Ni −0.0276, Rh +0.0161. That splits what two elements cause together equally between them, and would add up to the first part if second order were exact.", "Orbital moments are means over a site's atoms, projected on orthogonalised (Löwdin) atomic orbitals, in second variation, and positive where parallel to the atom's spin.", "The anisotropy field 2|K|/M would be 1.36 T, but no field, magnetic hardness or energy product is given as a value where μ₀M is under 0.2 T.", "The dipolar part is summed over the spin density of the run without spin–orbit coupling. It leaves out each atom's field on itself, taking an atom to be all the points that lie nearest to it.", "In its projected form, r²SCAN sees the spin density only along the direction that is being tested, so a tilt of the spins away from that direction has no exchange field. Symmetry lets the spins cant when they lie along some of these directions. The projected form leaves out the energy of that canting, which can exceed the whole anisotropy, and reverse its sign.", "The finest k-mesh has 1,960 points. The directions' energies are summed on it by tetrahedra, which have no smearing but converge more slowly with the k-mesh. The density, the spin and orbital moments and the elements' shares have a Gaussian smearing of 0.1 eV. The PAW data and the cutoff, of 528 eV, are the defaults of the DFT code.", "The remaining notes are on the crystal's structure and ground state.", "The magnetic order is undecided, since the lowest states are too close to rank with confidence. DFT often gives a metal weak moments that the real one lacks, so this one's may not be real."]}, "run_times": {"this_property": ["r²SCAN single point (12 atoms, 245 k-points, spin-polarised): 22 s on 4 vCPUs (Intel Xeon).", "NumPy and SciPy, dipolar sum over the spin density: 4 s on 4 vCPUs (Intel Xeon).", "r²SCAN single point with force-theorem magnetic anisotropy, continued from the converged state (12 atoms, 245 k-points, 1,960-point k-mesh for the non-self-consistent bands, spin-polarised): 3.5 min on 4 vCPUs (Intel Xeon).", "Together these used 16 vCPU-minutes."]}}